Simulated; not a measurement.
{"material": "P4₁2₁2 SiO₂(001) on P6₃mc CuI(11-20)", "family": "junctions of semiconductors and insulators", "design": {"substrate": "CuI P6_3mc", "film": "SiO2 P4_12_12", "fit": 1}, "method": "One abrupt interface between two stoichiometric slabs in vacuum, at 0 K, with the film strained to the substrate. Indices are on the axes of each space group's standard setting. Each crystal was relaxed beforehand in r²SCAN+rVV10 in VASP. The learned potential PET-MAD ranked its faces and endings, and with D3 chose the arrangement, and but for magnetic metals and some other magnets set the film's thinning and inner displacements and each slab's far face, which DFT holds as they are. r²SCAN+rVV10 in our DFT code (PAW, 480 eV, dipole correction) relaxed up to 6 Å on each side of the interface, and the same atoms of each slab alone, for up to three pairs of endings. The values are those of the pair with the highest work of separation less the cost of its two cuts, which is the potential's less what the bare slabs gain in DFT. That pair's bare film is then compared, by its shape, with a table, made once beforehand, of the substrates that this library's calculations relaxed for the same cut of its face. Here the most like of them lies clearly above the lowest in a cell that tiles this one, of those with no more paired anions. So the film is also started from that lowest slab, strained to fit, and relaxed and run in the same way as the search's. It ends 0.97 J/m² lower, so the work of separation, the film's bare levels and the dipole are that film's. The field that carries the film's band edges to the interface in the joined cell is still fitted with the search's own film. Band edges are those of the unstrained bulk crystals in HSE06, plus any spin–orbit shift, lined up by the atoms' potentials in each slab's middle, and followed to the interface along any field there. The spin–orbit shifts of CuI are from r²SCAN in VASP.", "check_against_measurements": {"summary": "The valence offsets were compared with published measurements on 103 pairs, whatever face was measured, and the conduction offsets on 40, many of them derived from measured gaps. They were 0.91 and 0.93 eV off (root mean square). Half of the valence offsets were within 0.38 eV, but 19 missed by over 1 eV, and the worst by 3.9 eV. Sorted afterwards, those with a face that is said to be made neutral by a partly filled plane, or with a warning of a field, did no better than predicting no change, and those with a gap of over 6 eV were about 1.2 eV off. The work and the dipole are unchecked. About a fifth of the library was added after this comparison: most of its magnets, ordered alloys and semimetals, every crystal of over 24 atoms, and those with Pr, Nd or a noble gas.", "properties": {"valence offset": {"bar": "missed, with a mean error in a change of 0.92 eV, against a bar of 0.35 and 1.76 for predicting no change", "least_change_taken_as_resolved": "0.95 eV"}, "conduction offset": {"bar": "missed, with a mean error in a change of 0.70 eV, against a bar of 0.35 and 1.42 for predicting no change", "least_change_taken_as_resolved": "0.95 eV"}}}, "warnings": ["Nothing tests how far the two crystals would react in time, or whether this interface could be grown. Other faces, endings or oxygen contents can give very different values."], "caution": "Some of these results are doubtful; see the notes after them.", "substrate": {"formula": "CuI", "space_group": "P6_3mc", "lattice_lengths_A": [4.216, 4.216, 6.964], "face": "(11-20)", "cells_in_the_ending": 1, "outer_planes_before_relaxing": "Cu₂I₂, Cu₂I₂ at 2.1 Å", "on_the_relaxed_bare_face": "each element's outermost atom lies at a depth of 0.0 Å for I and 1.3 Å for Cu", "hse06_gap_eV": 2.59, "r2scan_rvv10_gap_without_spin_orbit_coupling_eV": 1.72, "spin_orbit_coupling_included": true, "bare_ionisation_energy_eV": 5.42, "bare_electron_affinity_eV": 2.82}, "film": {"formula": "SiO2", "space_group": "P4_12_12", "lattice_lengths_A": [4.954, 4.954, 6.855], "face": "(001)", "cells_in_the_ending": 1, "outer_planes_before_relaxing": "O, Si at 1.3 Å, O at 1.7 Å, O at 2.5 Å", "on_the_relaxed_bare_face": "each element's outermost atom lies at a depth of 0.0 Å for O and 1.2 Å for Si", "note": "The lattice lengths are the unstrained crystal's, and the bare levels the strained film's.", "hse06_gap_eV": 7.56, "r2scan_rvv10_gap_without_spin_orbit_coupling_eV": 6.27, "spin_orbit_coupling_included": false, "bare_ionisation_energy_eV": 9.38, "bare_electron_affinity_eV": 1.82}, "fit": "2 cells of SiO₂(001) on 1 of CuI(11-20), with [1-10] along [0001], in 50.9 Å² and 102 atoms; the film is strained by +4.2% and −0.6% in the plane and −1.1% along its normal", "values": {"valence_offset_eV": null, "conduction_offset_eV": null, "work_of_separation_J_per_m2": null, "shortest_distance_across_A": null, "interface_dipole_eV": null, "alignment": null}, "standard_errors": {}, "definitions": {"valence_offset_eV": "The film's valence edge less the substrate's.", "conduction_offset_eV": "The film's conduction edge less the substrate's.", "work_of_separation_J_per_m2": "The energy to part the interface into two relaxed slabs, with the film still strained.", "shortest_distance_across_A": "The shortest distance between an atom of the substrate and one of the film.", "interface_dipole_eV": "How far joining raises the film's levels against the substrate's, from where a common vacuum level puts them."}, "search": ["CuI ends, before relaxing and in one cell of its face, in Cu₂I₂, Cu₂I₂ at 2.1 Å", "SiO₂ ends, before relaxing and in one cell of its face, in O, Si at 1.3 Å, O at 1.7 Å, O at 2.5 Å", "SiO₂ is chiral, and the search may have laid it in either hand"], "other_endings": null, "bonding": null, "structure": {"cell_A": [[6.964, 0.0, 0.0], [0.0, 7.302, 0.0], [0.0, 0.0, 50.4]], "symbols": "Cu Cu I I Cu Cu I I Cu Cu I I Cu Cu I I Cu Cu I I Cu Cu I I Cu Cu I I Cu Cu I I Cu Cu I I O Si O O Si O O Si O O Si O O Si O O Si O O Si O O Si O O Si O O Si O O Si O O Si O O Si O O Si O O Si O O Si O O Si O O Si O O Si O O Si O O Si O O Si O", "substrate_atoms": 36, "positions_from_the_learned_potential_A": [[6.94, 4.19, 8.04], [3.45, 3.12, 8.02], [4.8, 4.86, 6.77], [1.31, 2.45, 6.76], [0.1, 1.65, 8.82], [3.58, 5.67, 8.82], [4.59, 1.03, 8.98], [1.11, 6.29, 8.98], [0.1, 4.87, 10.84], [3.58, 2.44, 10.85], [4.48, 4.84, 11.1], [1.0, 2.47, 11.1], [0.0, 1.22, 13.13], [3.48, 6.09, 13.13], [4.38, 1.22, 13.13], [0.9, 6.09, 13.13], [0.0, 4.87, 15.24], [3.48, 2.43, 15.24], [4.38, 4.87, 15.24], [0.9, 2.43, 15.24], [0.0, 1.22, 17.34], [3.48, 6.09, 17.34], [4.38, 1.22, 17.34], [0.9, 6.09, 17.34], [0.01, 4.92, 19.52], [3.49, 2.46, 19.45], [4.38, 4.88, 19.46], [0.9, 2.48, 19.41], [6.96, 1.27, 21.52], [3.51, 6.02, 21.69], [4.4, 1.14, 21.42], [0.9, 6.14, 21.62], [6.86, 4.79, 23.66], [3.49, 2.26, 23.7], [4.26, 4.68, 23.72], [0.82, 2.45, 23.59], [4.92, 3.35, 43.64], [4.23, 4.33, 42.73], [1.17, 2.19, 42.39], [2.99, 4.01, 41.76], [2.1, 2.79, 41.2], [3.02, 1.56, 40.69], [1.23, 3.34, 39.97], [3.5, 0.62, 39.47], [5.78, 3.3, 39.01], [3.95, 1.55, 38.23], [4.87, 2.8, 37.77], [3.95, 4.04, 37.31], [5.78, 2.3, 36.53], [3.51, 4.99, 36.08], [1.24, 2.3, 35.62], [3.07, 4.04, 34.84], [2.15, 2.8, 34.38], [3.07, 1.55, 33.92], [1.25, 3.3, 33.14], [3.51, 0.6, 32.68], [5.78, 3.29, 32.23], [3.95, 1.55, 31.45], [4.87, 2.8, 30.99], [3.89, 4.01, 30.6], [5.79, 2.34, 29.76], [3.53, 4.91, 29.32], [1.14, 2.32, 28.69], [3.12, 3.93, 28.09], [1.93, 3.03, 27.47], [2.4, 1.87, 26.47], [1.02, 4.08, 26.62], [2.83, 0.39, 25.91], [3.41, 0.54, 24.45], [1.44, 7.0, 43.64], [0.75, 0.68, 42.73], [4.65, 5.84, 42.39], [6.47, 0.36, 41.76], [5.58, 6.44, 41.2], [6.51, 5.21, 40.69], [4.72, 7.0, 39.97], [0.02, 4.27, 39.47], [2.3, 6.95, 39.01], [0.47, 5.2, 38.23], [1.39, 6.45, 37.77], [0.47, 0.39, 37.31], [2.3, 5.95, 36.53], [0.03, 1.34, 36.08], [4.72, 5.95, 35.62], [6.55, 0.39, 34.84], [5.63, 6.45, 34.38], [6.55, 5.2, 33.92], [4.73, 6.95, 33.14], [0.03, 4.26, 32.68], [2.3, 6.94, 32.23], [0.47, 5.2, 31.45], [1.39, 6.45, 30.99], [0.51, 0.38, 30.43], [2.33, 5.92, 29.76], [6.94, 1.35, 29.24], [4.86, 5.72, 28.89], [6.3, 0.48, 28.04], [5.27, 6.62, 27.61], [6.06, 5.75, 26.5], [3.89, 7.14, 27.0], [0.53, 5.4, 25.84], [1.55, 6.64, 25.96]], "relaxed_positions_A": [[6.94, 4.19, 8.04], [3.45, 3.12, 8.02], [4.8, 4.86, 6.77], [1.31, 2.45, 6.76], [0.1, 1.65, 8.82], [3.58, 5.67, 8.82], [4.59, 1.03, 8.98], [1.11, 6.29, 8.98], [0.1, 4.87, 10.84], [3.58, 2.44, 10.85], [4.48, 4.84, 11.1], [1.0, 2.47, 11.1], [0.0, 1.22, 13.13], [3.48, 6.09, 13.13], [4.38, 1.22, 13.13], [0.9, 6.09, 13.13], [0.0, 4.87, 15.24], [3.48, 2.43, 15.24], [4.38, 4.87, 15.24], [0.9, 2.43, 15.24], [0.0, 1.22, 17.34], [3.48, 6.09, 17.34], [4.38, 1.22, 17.34], [0.9, 6.09, 17.34], [0.01, 4.93, 19.51], [3.5, 2.46, 19.42], [4.38, 4.88, 19.47], [0.91, 2.48, 19.41], [6.95, 1.25, 21.5], [3.53, 6.02, 21.7], [4.4, 1.15, 21.43], [0.91, 6.13, 21.63], [6.85, 4.81, 23.68], [3.44, 2.25, 23.67], [4.28, 4.63, 23.71], [0.8, 2.45, 23.58], [4.92, 3.34, 43.64], [4.23, 4.33, 42.73], [1.17, 2.19, 42.39], [2.99, 4.01, 41.76], [2.09, 2.78, 41.2], [3.02, 1.56, 40.69], [1.23, 3.34, 39.97], [3.49, 0.62, 39.47], [5.77, 3.29, 39.01], [3.95, 1.55, 38.23], [4.87, 2.79, 37.77], [3.95, 4.04, 37.31], [5.78, 2.29, 36.53], [3.51, 4.98, 36.07], [1.24, 2.3, 35.62], [3.07, 4.04, 34.84], [2.15, 2.79, 34.38], [3.07, 1.55, 33.92], [1.24, 3.29, 33.13], [3.51, 0.6, 32.68], [5.78, 3.29, 32.23], [3.95, 1.55, 31.45], [4.87, 2.79, 30.99], [3.88, 4.0, 30.6], [5.78, 2.35, 29.76], [3.52, 4.91, 29.32], [1.15, 2.31, 28.7], [3.11, 3.93, 28.09], [1.92, 3.03, 27.48], [2.39, 1.87, 26.47], [1.0, 4.06, 26.64], [2.83, 0.39, 25.92], [3.41, 0.53, 24.46], [1.43, 7.0, 43.64], [0.74, 0.68, 42.73], [4.65, 5.84, 42.39], [6.47, 0.36, 41.76], [5.58, 6.43, 41.2], [6.5, 5.21, 40.69], [4.71, 6.99, 39.97], [0.01, 4.27, 39.47], [2.29, 6.94, 39.01], [0.47, 5.2, 38.23], [1.39, 6.44, 37.77], [0.47, 0.39, 37.31], [2.29, 5.95, 36.53], [0.03, 1.33, 36.07], [4.72, 5.95, 35.62], [6.55, 0.39, 34.84], [5.63, 6.45, 34.38], [6.55, 5.2, 33.92], [4.73, 6.94, 33.13], [0.03, 4.25, 32.68], [2.3, 6.94, 32.23], [0.47, 5.2, 31.45], [1.39, 6.44, 30.99], [0.5, 0.38, 30.43], [2.32, 5.92, 29.75], [6.94, 1.35, 29.24], [4.86, 5.72, 28.9], [6.3, 0.48, 28.05], [5.27, 6.62, 27.61], [6.04, 5.76, 26.5], [3.89, 7.16, 27.01], [0.52, 5.4, 25.87], [1.55, 6.64, 25.99]], "largest_force_eV_per_A": 0.056}, "notes_on_the_results": {"warnings": ["The joined cell has rearranged, moving an atom of O in SiO₂ by 2.2 Å, and another search could end elsewhere.", "Alone, the slab of CuI has rearranged, moving an atom of Cu by 1.4 Å. Its bare levels are that slab's, and the work is measured against it.", "Alone, the slab of SiO₂ has rearranged, moving an atom of O by 2.7 Å. Its bare levels are that slab's, and the work is measured against it.", "The joined cell is the search's own, and wasn't started again from the lower bare film, so it may not be the lowest. A lower one would have a higher work, and could have another line-up and dipole.", "The comparison with measurements had each search's own bare slabs and joined cell, so it doesn't test a work that is found this way."], "why_null": "Values of valence_offset_eV, conduction_offset_eV, work_of_separation_J_per_m2, interface_dipole_eV, alignment, shortest_distance_across_A, other_endings and bonding that aren't known to be sound are left out."}, "run_times": ["structure search with the learned potential PET-MAD and D3 (102 atoms): 419 s on 16 vCPUs (AMD EPYC).", "r²SCAN+rVV10 potentials and edges of a bulk crystal in our DFT code, 2 runs (4 to 12 atoms): 4 to 6 s each on 16 vCPUs (AMD EPYC).", "HSE06 band edges of a bulk crystal in our DFT code, 2 runs (4 to 12 atoms): 8 s each on 16 vCPUs (AMD EPYC).", "r²SCAN+rVV10 relaxation of a slab in our DFT code, 5 runs (36 to 102 atoms): 26 to 151 s each on 16 vCPUs (AMD EPYC, Intel Xeon).", "r²SCAN+rVV10 single point of a slab in our DFT code, 5 runs (36 to 102 atoms): 47 to 406 s each on 16 vCPUs (AMD EPYC, Intel Xeon).", "r²SCAN+rVV10 relaxation of the film that starts from the table's slab in our DFT code (66 atoms): 92 s on 16 vCPUs (Intel Xeon).", "r²SCAN+rVV10 single point of the film that starts from the table's slab in our DFT code (66 atoms): 38 s on 16 vCPUs (Intel Xeon).", "HSE06 band edges of CuI, at listed points and over the zone, in our DFT code (4 atoms): 20 s on 16 vCPUs (Intel Xeon).", "HSE06 band edges of SiO₂, at listed points and over the zone, in our DFT code (12 atoms): 13 s on 16 vCPUs (AMD EPYC)."]}